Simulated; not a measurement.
{"material": "I4/mmm Gd₂BiO₂(001) on Pbam Bi₂Al₄O₉(001)", "family": "metals on semiconductors and insulators", "design": {"substrate": "Bi2Al4O9", "film": "Gd2BiO2", "fit": 1}, "method": "One abrupt interface between two stoichiometric slabs in vacuum, at 0 K, with the film strained to the substrate. Indices are on the axes of each space group's standard setting. Each crystal was relaxed beforehand in r²SCAN+rVV10 in VASP. The learned potential PET-MAD ranked its faces and endings, and with D3 chose the arrangement, and but for magnetic metals and some other magnets set the film's thinning and inner displacements and each slab's far face, which DFT holds as they are. r²SCAN+rVV10 in our DFT code (PAW, 480 eV, dipole correction) relaxed up to 6 Å on each side of the interface, and the same atoms of each slab alone, for up to three pairs of endings. The values are those of the pair with the highest work of separation less the cost of its two cuts, which is the potential's less what the bare slabs gain in DFT. Band edges are those of the unstrained bulk crystals in HSE06, plus any spin–orbit shift from r²SCAN in VASP, lined up by the atoms' potentials in each slab's middle, and followed to the interface along any field there.", "check_against_measurements": {"summary": "The barriers were compared with published measurements on 249 pairs, whatever face was measured and with a pair's two barriers related by its measured gap, and were 0.45 eV off for electrons and 0.53 for holes (root mean square), with the largest misses on wide gaps. Their differences between two substrates under one metal beat predicting none, though for electrons only narrowly without the gaps of over 5 eV, but those between two metals on one substrate didn't: they were 0.44 eV off against 0.38, though 70% of those measured at 0.2 eV or more had the right sign. The works were compared with those of 62 pairs, mostly from liquid drops on ceramics or glass and then raised by 28% (the median by which the solid metals' calculated surface energies exceed their liquids' measured surface tensions), and were 0.76 J/m² too high on average, most of all on nitrides, SiC and diamond, and their differences were worse than predicting none (1.04 against 0.54 J/m²). The dipole is unchecked. Where two metals' barriers were calculated to differ by 0.65 eV or more, the measured difference was typically a third of that, so a ranking of metals is the calculation's, and may not hold in real contacts. The 25 electron barriers that were calculated at 0.6 eV or less, with 1.5 eV or more for holes, were 0.5 eV too low on average. About a fifth of the library was added after this comparison: most of its magnets, ordered alloys and semimetals, every crystal of over 24 atoms, and those with Pr, Nd or a noble gas. Eleven electron barriers with those metals, seven of them Cr's, were then 0.77 eV off, or 0.43 without Cr on BN, which was 2.2 eV too low. Three more were stopped unfinished.", "properties": {"electron barrier": {"bar": "missed, with an error in a change of substrate of 0.63 eV, against a bar of 0.40 and 1.31 for predicting no change", "least_change_taken_as_resolved": "0.65 eV"}, "hole barrier": {"bar": "missed, with an error in a change of substrate of 0.80 eV, against a bar of 0.40 and 1.71 for predicting no change", "least_change_taken_as_resolved": "0.8 eV"}}, "failed": {"a barrier's change between two metals on one substrate": "an error of 0.44 eV, against a bar of 0.40 and 0.38 for predicting no change", "work of separation": "an error in a change of 1.04 J/m², against a bar of 0.45 and 0.54 for predicting no change"}}, "known_limit": "Against measurements of liquid metals on crystals with a gap, this method's works of separation did worse than predicting no change. They are those of ideal, clean faces, and can be many times the measured ones, above all on diamond, SiC and nitrides. Where our DFT code holds a lanthanide's 4f shell in the core, it uses pslibrary's PAW files with an added f projector. That projector was set by agreement with VASP, so a repeat in VASP isn't wholly independent.", "warnings": ["The 4f electrons of Gd are held in the core, as for a trivalent atom, by pslibrary's PAW files with an added f projector that was set by agreement with VASP.", "Only those faces of Bi₂Al₄O₉ that have small cells were tried, so it may have one of lower energy.", "Nothing tests how far the two crystals would react in time, or whether this interface could be grown. Other faces, endings or oxygen contents can give very different values."], "caution": "Some of these results are doubtful; see the notes after them.", "substrate": {"formula": "Bi2Al4O9", "space_group": "Pbam", "lattice_lengths_A": [7.695, 8.102, 5.677], "face": "(001)", "cells_in_the_ending": 1, "outer_planes_before_relaxing": "Bi₂O₂, Al₂O₄ at 1.4 Å, Al₄O₆ at 2.8 Å (the cut goes through a plane of Bi₄O₄, and leaves it partly filled, with Bi₂O₂)", "on_the_relaxed_bare_face": "each element's outermost atom lies at a depth of 0.0 Å for O, 0.1 Å for Bi and 1.6 Å for Al", "hse06_gap_eV": 3.86, "r2scan_rvv10_gap_without_spin_orbit_coupling_eV": 3.17, "spin_orbit_coupling_included": true, "bare_ionisation_energy_eV": 5.94, "bare_electron_affinity_eV": 2.08}, "film": {"formula": "Gd2BiO2", "space_group": "I4/mmm", "lattice_lengths_A": [3.882, 3.882, 13.511], "face": "(001)", "cells_in_the_ending": 1, "outer_planes_before_relaxing": "Gd, O₂ at 1.1 Å, Gd at 2.3 Å", "on_the_relaxed_bare_face": "each element's outermost atom lies at a depth of 0.0 Å for Gd, 0.9 Å for O and 4.1 Å for Bi", "note": "The lattice lengths are the unstrained crystal's, and the bare levels the strained film's.", "bare_work_function_eV": 3.83}, "fit": "4 cells of Gd₂BiO₂(001) on 1 of Bi₂Al₄O₉(001), with [100] along [100], in 62.3 Å² and 160 atoms; the film is strained by +4.3% and −0.9% in the plane and −0.8% along its normal", "values": {"electron_barrier_eV": 0.67, "hole_barrier_eV": 3.19, "work_of_separation_J_per_m2": 1.82, "shortest_distance_across_A": 2.26, "interface_dipole_eV": 1.08}, "standard_errors": {}, "definitions": {"electron_barrier_eV": "The substrate's conduction edge less the Fermi level.", "hole_barrier_eV": "The Fermi level less the substrate's valence edge.", "work_of_separation_J_per_m2": "The energy to part the interface into two relaxed slabs, with the film still strained.", "shortest_distance_across_A": "The shortest distance between an atom of the substrate and one of the film.", "interface_dipole_eV": "How far joining raises the film's levels against the substrate's, from where a common vacuum level puts them."}, "search": ["the learned potential PET-MAD, with D3's dispersion, relaxed 32 placings of 2 pairs of endings, and has a work of separation of 1.75 J/m² for this one", "Bi₂Al₄O₉ ends, before relaxing and in one cell of its face, in Bi₂O₂, Al₂O₄ at 1.4 Å, Al₄O₆ at 2.8 Å (the cut goes through a plane of Bi₄O₄, and leaves it partly filled, with Bi₂O₂)", "Gd₂BiO₂ ends, before relaxing and in one cell of its face, in Gd, O₂ at 1.1 Å, Gd at 2.3 Å", "the potential has no spin, and was given Y in place of Gd"], "other_endings": ["in the same DFT with Gd₂BiO₂ ending in Bi, Gd at 2.3 Å, which ranks 1.37 J/m² behind: electron barrier 1.14 eV, hole barrier 2.72 eV, dipole +1.51 eV and work of separation 0.31 J/m², with a bare work function of 4.73 eV for Gd₂BiO₂ and Bi–O nearest across (its joined cell's furthest atom, of Bi, moved 0.71 Å)"], "bonding": "shortest distance across 2.26 Å (Gd–O, the film's atom first); contacts within 1.17 times their covalent radii and 0.7 Å of both atoms' shortest: Gd–O 9.6 per nm² at 2.26–3.01 Å, Gd–Bi 1.6 per nm² at 3.16 Å", "structure": {"cell_A": [[7.695, 0.0, 0.0], [0.0, 8.102, 0.0], [0.0, 0.0, 50.4]], "symbols": "Bi Bi O O O O O O Al Al Al Al Al Al O O O O O O Al Al O O O O Bi Bi Bi Bi O O O O O O O O Al Al Al Al Al Al O O O O O O Al Al O O O O Bi Bi Bi Bi O O O O O O O O Al Al Al Al Al Al O O O O O O Al Al O O O O Bi Bi Bi Bi O O O O O O O O Al Al Al Al Al Al O O O O O O Al Al O O O O Bi Bi O O Bi Gd O O Gd Bi Gd O O Gd Bi Gd O O Gd Bi Gd O O Gd Bi Gd O O Gd Bi Gd O O Gd Bi Gd O O Gd Bi Gd O O Gd", "substrate_atoms": 120, "positions_from_the_learned_potential_A": [[6.68, 5.65, 7.82], [4.87, 1.59, 7.82], [6.65, 7.71, 7.7], [4.89, 3.66, 7.7], [6.57, 1.71, 9.12], [0.59, 6.31, 9.09], [4.98, 5.76, 9.12], [3.26, 2.25, 9.09], [7.45, 0.03, 9.26], [4.09, 4.07, 9.26], [6.63, 2.75, 10.59], [1.17, 5.35, 10.48], [2.68, 1.3, 10.48], [4.91, 6.8, 10.59], [0.11, 4.0, 10.73], [3.73, 8.05, 10.73], [6.52, 7.49, 10.66], [1.0, 0.72, 10.39], [2.84, 4.77, 10.39], [5.02, 3.43, 10.66], [0.0, 0.01, 11.92], [3.84, 4.06, 11.92], [1.03, 6.47, 11.89], [6.77, 1.68, 12.0], [2.82, 2.42, 11.88], [4.78, 5.73, 12.0], [6.41, 5.39, 13.37], [1.28, 2.71, 13.37], [2.56, 6.76, 13.37], [5.13, 1.34, 13.37], [6.59, 7.55, 13.37], [1.1, 0.55, 13.37], [2.75, 4.61, 13.37], [4.95, 3.5, 13.37], [6.72, 1.67, 14.79], [0.97, 6.43, 14.79], [4.82, 5.72, 14.79], [2.87, 2.38, 14.79], [0.0, 0.0, 14.85], [3.85, 4.05, 14.85], [6.55, 2.74, 16.21], [1.14, 5.36, 16.21], [2.7, 1.31, 16.21], [4.99, 6.79, 16.21], [0.0, 4.05, 16.21], [3.85, 0.0, 16.21], [6.64, 7.4, 16.21], [1.06, 0.71, 16.21], [2.79, 4.76, 16.21], [4.91, 3.34, 16.21], [0.0, 0.0, 17.57], [3.85, 4.05, 17.57], [0.97, 6.43, 17.63], [6.72, 1.67, 17.63], [2.87, 2.38, 17.63], [4.82, 5.72, 17.63], [6.41, 5.39, 19.05], [1.28, 2.71, 19.05], [2.56, 6.76, 19.05], [5.13, 1.34, 19.05], [6.59, 7.55, 19.05], [1.1, 0.55, 19.05], [2.75, 4.61, 19.05], [4.95, 3.5, 19.05], [6.72, 1.67, 20.47], [0.97, 6.43, 20.47], [4.82, 5.72, 20.47], [2.87, 2.38, 20.47], [0.0, 0.0, 20.53], [3.85, 4.05, 20.53], [6.55, 2.74, 21.89], [1.14, 5.36, 21.89], [2.7, 1.31, 21.89], [4.99, 6.79, 21.89], [0.0, 4.05, 21.89], [3.85, 0.0, 21.89], [6.64, 7.4, 21.89], [1.06, 0.71, 21.89], [2.79, 4.76, 21.89], [4.91, 3.34, 21.89], [0.0, 0.0, 23.25], [3.85, 4.05, 23.25], [0.97, 6.43, 23.31], [6.72, 1.67, 23.31], [2.87, 2.38, 23.31], [4.82, 5.72, 23.31], [6.43, 5.37, 24.68], [1.29, 2.72, 24.7], [2.57, 6.76, 24.68], [5.1, 1.32, 24.63], [6.59, 7.53, 24.72], [1.1, 0.57, 24.73], [2.76, 4.61, 24.76], [4.94, 3.48, 24.76], [6.64, 1.64, 26.14], [0.98, 6.41, 26.12], [4.88, 5.67, 26.25], [2.88, 2.37, 26.2], [0.01, 0.01, 26.14], [3.85, 4.06, 26.22], [6.4, 2.66, 27.56], [1.06, 5.33, 27.51], [2.68, 1.31, 27.61], [5.12, 6.8, 27.59], [7.6, 3.99, 27.54], [3.69, 7.92, 27.57], [6.7, 7.44, 27.5], [1.05, 0.73, 27.55], [2.7, 4.67, 27.61], [4.8, 3.37, 27.68], [7.65, 0.09, 28.85], [3.49, 3.68, 28.9], [1.05, 6.41, 28.92], [6.54, 1.67, 29.01], [2.92, 2.04, 29.22], [5.07, 6.44, 29.32], [7.55, 3.73, 30.04], [3.02, 7.02, 29.58], [0.19, 0.18, 30.56], [3.42, 4.72, 30.32], [3.77, 7.32, 42.7], [1.84, 1.25, 40.25], [3.77, 1.25, 39.15], [1.85, 7.32, 39.23], [3.77, 7.32, 38.13], [1.86, 1.25, 35.95], [7.53, 3.32, 33.82], [1.89, 7.34, 32.66], [3.83, 1.25, 32.46], [1.74, 1.33, 31.64], [7.62, 7.32, 42.7], [5.69, 1.25, 40.25], [7.62, 1.25, 39.15], [5.69, 7.32, 39.23], [7.61, 7.32, 38.13], [5.71, 1.25, 35.95], [3.87, 3.15, 33.78], [5.69, 7.35, 32.49], [7.6, 1.31, 32.92], [5.95, 1.23, 31.47], [3.77, 3.27, 42.7], [1.84, 5.3, 40.25], [3.77, 5.3, 39.15], [1.85, 3.27, 39.23], [3.77, 3.27, 38.13], [1.86, 5.3, 35.95], [7.59, 7.31, 33.71], [1.87, 3.24, 32.83], [3.84, 5.32, 32.99], [1.93, 5.21, 31.96], [7.62, 3.27, 42.7], [5.69, 5.3, 40.25], [7.62, 5.3, 39.15], [5.69, 3.27, 39.23], [7.61, 3.27, 38.13], [5.71, 5.3, 35.95], [3.82, 7.46, 33.75], [5.69, 3.26, 32.52], [7.53, 5.27, 32.58], [5.49, 5.35, 31.54]], "relaxed_positions_A": [[6.68, 5.65, 7.82], [4.87, 1.59, 7.82], [6.65, 7.71, 7.7], [4.89, 3.66, 7.7], [6.57, 1.71, 9.12], [0.59, 6.31, 9.09], [4.98, 5.76, 9.12], [3.26, 2.25, 9.09], [7.45, 0.03, 9.26], [4.09, 4.07, 9.26], [6.63, 2.75, 10.59], [1.17, 5.35, 10.48], [2.68, 1.3, 10.48], [4.91, 6.8, 10.59], [0.11, 4.0, 10.73], [3.73, 8.05, 10.73], [6.52, 7.49, 10.66], [1.0, 0.72, 10.39], [2.84, 4.77, 10.39], [5.02, 3.43, 10.66], [0.0, 0.01, 11.92], [3.84, 4.06, 11.92], [1.03, 6.47, 11.89], [6.77, 1.68, 12.0], [2.82, 2.42, 11.88], [4.78, 5.73, 12.0], [6.41, 5.39, 13.37], [1.28, 2.71, 13.37], [2.56, 6.76, 13.37], [5.13, 1.34, 13.37], [6.59, 7.55, 13.37], [1.1, 0.55, 13.37], [2.75, 4.61, 13.37], [4.95, 3.5, 13.37], [6.72, 1.67, 14.79], [0.97, 6.43, 14.79], [4.82, 5.72, 14.79], [2.87, 2.38, 14.79], [0.0, 0.0, 14.85], [3.85, 4.05, 14.85], [6.55, 2.74, 16.21], [1.14, 5.36, 16.21], [2.7, 1.31, 16.21], [4.99, 6.79, 16.21], [0.0, 4.05, 16.21], [3.85, 0.0, 16.21], [6.64, 7.4, 16.21], [1.06, 0.71, 16.21], [2.79, 4.76, 16.21], [4.91, 3.34, 16.21], [0.0, 0.0, 17.57], [3.85, 4.05, 17.57], [0.97, 6.43, 17.63], [6.72, 1.67, 17.63], [2.87, 2.38, 17.63], [4.82, 5.72, 17.63], [6.41, 5.39, 19.05], [1.28, 2.71, 19.05], [2.56, 6.76, 19.05], [5.13, 1.34, 19.05], [6.59, 7.55, 19.05], [1.1, 0.55, 19.05], [2.75, 4.61, 19.05], [4.95, 3.5, 19.05], [6.72, 1.67, 20.47], [0.97, 6.43, 20.47], [4.82, 5.72, 20.47], [2.87, 2.38, 20.47], [0.0, 0.0, 20.53], [3.85, 4.05, 20.53], [6.55, 2.74, 21.89], [1.14, 5.36, 21.89], [2.7, 1.31, 21.89], [4.99, 6.79, 21.89], [0.0, 4.05, 21.89], [3.85, 0.0, 21.89], [6.64, 7.4, 21.89], [1.06, 0.71, 21.89], [2.79, 4.76, 21.89], [4.91, 3.34, 21.89], [0.0, 0.0, 23.25], [3.85, 4.05, 23.25], [0.97, 6.43, 23.31], [6.72, 1.67, 23.31], [2.87, 2.38, 23.31], [4.82, 5.72, 23.31], [6.44, 5.36, 24.74], [1.29, 2.72, 24.76], [2.56, 6.76, 24.72], [5.11, 1.31, 24.65], [6.59, 7.53, 24.72], [1.1, 0.56, 24.71], [2.74, 4.6, 24.75], [4.94, 3.48, 24.76], [6.61, 1.63, 26.11], [0.99, 6.47, 26.13], [4.83, 5.7, 26.22], [2.91, 2.33, 26.19], [0.0, 0.02, 26.16], [3.83, 4.06, 26.22], [6.45, 2.81, 27.44], [1.0, 5.32, 27.52], [2.7, 1.29, 27.62], [5.1, 6.76, 27.61], [7.52, 4.13, 26.93], [3.67, 7.87, 27.62], [6.68, 7.43, 27.53], [1.05, 0.74, 27.53], [2.64, 4.63, 27.58], [4.81, 3.43, 27.67], [7.64, 0.11, 28.85], [3.47, 3.7, 28.9], [1.1, 6.47, 28.89], [6.68, 1.77, 28.85], [2.98, 2.03, 29.2], [4.99, 6.3, 29.3], [7.44, 3.41, 30.13], [3.02, 7.0, 29.65], [-0.03, 0.12, 30.59], [3.26, 4.74, 30.32], [3.54, 7.24, 42.97], [1.61, 1.16, 40.53], [3.54, 1.17, 39.42], [1.62, 7.24, 39.5], [3.54, 7.24, 38.4], [1.63, 1.17, 36.22], [7.32, 3.25, 34.02], [1.65, 7.23, 32.82], [3.61, 1.16, 32.7], [1.51, 1.23, 31.81], [7.39, 7.24, 42.97], [5.46, 1.16, 40.53], [7.39, 1.17, 39.42], [5.46, 7.24, 39.5], [7.38, 7.24, 38.4], [5.48, 1.17, 36.22], [3.62, 3.1, 34.02], [5.47, 7.25, 32.64], [7.37, 1.19, 33.12], [5.72, 1.2, 31.66], [3.54, 3.19, 42.97], [1.61, 5.22, 40.53], [3.54, 5.22, 39.42], [1.62, 3.19, 39.5], [3.54, 3.19, 38.4], [1.63, 5.22, 36.22], [7.36, 7.19, 33.91], [1.65, 3.19, 33.01], [3.59, 5.23, 33.07], [1.7, 5.12, 31.97], [7.39, 3.19, 42.97], [5.46, 5.22, 40.53], [7.39, 5.22, 39.42], [5.46, 3.19, 39.5], [7.38, 3.19, 38.4], [5.48, 5.22, 36.22], [3.61, 7.34, 33.92], [5.43, 3.19, 32.82], [7.33, 5.19, 32.8], [5.34, 5.19, 31.67]], "largest_force_eV_per_A": 0.159}, "notes_on_the_results": {"warnings": ["Bi₂Al₄O₉'s bare levels, and so the dipole, are those of its partly filled plane, and may be far from a real surface's. So may the line-up, where the crystals hardly bond.", "The joined cell has rearranged, moving an atom of Bi in Bi₂Al₄O₉ by 1.7 Å, and another search could end elsewhere.", "The crystals have begun to react or mix, and the values include that. These atoms have lost at least half of their shortest bonds to their own crystal, and are bonded to the other: 1 O of Bi₂Al₄O₉ (from Al to Gd), 1 Bi of Bi₂Al₄O₉ (from O to Gd) and 1 O of Bi₂Al₄O₉ (from Bi to Gd)."]}, "run_times": ["structure search with the learned potential PET-MAD and D3 (160 atoms): 1,111 s on 16 vCPUs (AMD EPYC).", "r²SCAN+rVV10 potentials and edges of a bulk crystal in our DFT code (30 atoms): 7 s on 16 vCPUs (AMD EPYC).", "HSE06 band edges of a bulk crystal in our DFT code (30 atoms): 16 s on 60 vCPUs (AMD EPYC).", "r²SCAN+rVV10 relaxation of a slab in our DFT code, 4 runs (40 to 160 atoms): 136 to 4,099 s each on 16 vCPUs (AMD EPYC, Intel Xeon).", "r²SCAN+rVV10 single point of a slab in our DFT code, 4 runs (40 to 160 atoms): 93 to 4,332 s each on 16 vCPUs (AMD EPYC, Intel Xeon).", "r²SCAN+rVV10 relaxation of a slab in our DFT code (120 atoms): 59 s on 16 vCPUs (AMD EPYC).", "r²SCAN+rVV10 single point of a slab in our DFT code (120 atoms): 112 s on 16 vCPUs (AMD EPYC)."]}